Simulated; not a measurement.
{"property": "local vibrational modes of a defect", "host": "wurtzite ZnO", "formula": "ZnO", "defect": "Cu on a site of Zn paired with an interstitial Li", "symbol": "Cu_Zn–Li_i", "charge": "0", "space_group_of_the_host": "P6_3mc", "series": ["Local modes of an interstitial Li paired with another defect, in wurtzite ZnO", "Local modes of Cu_Zn–Li_i in wurtzite ZnO, by charge", "Local modes of Cu_Zn–Li_i(0) across hosts"], "method": "Every value is calculated by DFT, and not measured, in the plane-wave PAW program VASP 6.6.1, and is in the meta-GGA r²SCAN unless it's under another method's name. The cell has 72 sites, on the lattice of r²SCAN in our DFT code, with one mean-value k-point, a cutoff of 500 eV and the PAW files Cu_GW, Li_sv_GW, O_GW_new and Zn_GW. Each run began with a rough one in PBEsol. The form and spin that it starts from were the lowest at this charge in HSE06, in a search of many sites, shapes and spins in our DFT code, on an earlier build, in which this charge is stable for some Fermi levels. That leaves out states whose carrier spreads into the host's bands. Such a search misses a lower form in about 4% of cases. r²SCAN relaxed that start, and moved the light atom (Li#1) by ±0.02 Å along three axes. The other force constants began as the perfect supercell's in r²SCAN, with guessed springs for new bonds. Those that a local mode needs were then calculated, by further moves along it, until at least 95% of it lay along calculated moves. That analysis is by our own code. To compare methods, the screened hybrid HSE06 and the GGAs PBEsol and RPBE were each set to relax the defect in that cell, and to move it there along the highest of those modes, up to three (only the highest of a degenerate set), allowing for a small change in their shape. All keep that one lattice. Each method's own would change its values. There is no dispersion term, spin–orbit coupling, temperature or zero-point expansion of the lattice.", "lab_check": "For modes of heavier atoms, r²SCAN passed a check against 45 measured lines in semiconductors, with none in an oxide. It found no mode for one. Its harmonic values of the rest were 2.0% off on average and 9% at worst, and its changes between defects in one host were 8% off, with the right sign in 269 of the 270 that were over 3%. HSE06 was about 2% off, and PBEsol and RPBE 3 to 4% too low. Over both H and heavier atoms, 45 isotope shifts were 4.6% off. Most of the measured lines were read in abstracts, reviews and tables, and no mode in a gap of the host's bands was among them.", "known_error": "In 95 defects in oxides, nitrides and other crystals with wide gaps, a cell of about twice this size changed local modes by 0.5% on average and 2.6% at most, but for one that relaxed otherwise. A 2×2×2 k-mesh changed those of about 120 defects by 0.2% on average and 3% at most. Harder PAW files at 950 eV changed 115 defects' modes by 0.5% on average and 7% at most. Moving every atom changed three defects' by at most 0.2%. A mode near a band's edge can count as local in one cell and not in another, and one can be missed if it's weakly localised, above all in a gap, or if it lies mostly on a displaced neighbour. Under 1,000 cm⁻¹ HSE06's values, which come from its forces, are now and then rough. ", "definitions": "A local mode here lies outside the perfect crystal's phonon bands (over 1% above their top, or in a gap and 2.5% clear of them), and has at least 30% of its kinetic energy on the light atoms and their neighbours. The defect's other atoms may have modes of their own, which are given apart, and only where they were calculated and lie over 2% above the bands. The point group is that of the atoms within about 3 Å of the defect, to 0.05 Å. Modes that it makes degenerate are given as one, at their mean, since the cell's shape and its k-points can split them, and can lower the point group too. Wavenumbers are harmonic unless they're called anharmonic, and are for each element's commonest isotope. Whether a mode shows in infrared absorption or Raman scattering isn't calculated. A light atom's force constants and own wavenumbers are with every other atom held, along its three principal axes, and aren't lines of a spectrum. Its quartiles are those of the wavenumbers among which its kinetic energy along that axis is shared once all atoms move. Inside the host's bands these are rough, since they rest mostly on the perfect crystal's force constants, and are no sharp lines. A small v is a vacancy.", "notes": ["RPBE has no value for a mode that may mix strongly with others in that method, or that it found unstable."], "structure_in_r²SCAN": {"shape": "One Cu lies between the sites, with 2 O at 1.81 to 1.85 Å, 1 Li at 2.19 Å and 3 Zn at 2.43 to 2.73 Å. One Li lies between the sites, with 4 O at 1.85 to 2.13 Å, 1 Cu at 2.19 Å and 3 Zn at 2.43 to 2.60 Å. A 4-fold site of Zn is empty, 1.05 Å from the Cu and 1.24 Å from the Li. Those two atoms are 2.19 Å apart.", "point_group": "Cs", "atoms_Å": {"Li#1": "0.000 0.000 0.000", "O#2": "-1.641 -0.726 0.465", "O#3": "1.640 -0.728 0.470", "O#4": "-0.001 0.176 -1.954", "O#5": "0.008 2.066 0.499", "Cu#6": "0.006 0.957 1.975", "Zn#7": "1.748 -0.764 -1.504", "Zn#8": "-1.749 -0.767 -1.507", "Zn#9": "-0.001 2.117 -1.509", "Zn#10": "1.610 -2.513 1.210", "O#11": "0.004 0.231 3.628"}, "largest_force_left_eV/Å": 0.009}, "electrons_in_r²SCAN": {"net_spin_μB": 0, "least_gap_within_one_spin_at_the_k_point_eV": 1.91, "energies_of_other_net_spins_above_it_unrelaxed_eV": {"2 μB": 2.12}}, "top_of_the_host's_phonon_bands_in_r²SCAN": "584 cm⁻¹, from the force constants of a perfect cell of 140 sites. Those lack the long-range field of the longest longitudinal optical waves, which may lie higher, or in a gap. Without that field a gap among the optical bands can also close, and a mode in it then isn't listed.", "local_modes": [{"r²SCAN_wavenumber_cm⁻¹": 673, "degeneracy": 1, "lies": "15% above the host's phonon bands", "motion": "It's mostly a motion of other atoms, with under a tenth of its kinetic energy on Li#1.", "shares_of_its_kinetic_energy": {"O#11": 0.57, "Cu#6": 0.2, "O#5": 0.14}, "moves_for_a_longest_of_1": {"Li#1": "0.01 -0.13 -0.17", "O#4": "0.00 0.06 0.08", "O#5": "0.00 0.23 -0.44", "Cu#6": "0.00 -0.13 0.27", "O#11": "0.00 0.59 -0.81"}, "changes_of_bonds_with_those_moves": {"Li#1–O#4": -0.24, "Li#1–O#5": 0.28, "Li#1–Cu#6": 0.4, "Li#1–Zn#7": -0.16, "Li#1–Zn#8": -0.14}, "isotopes_in_r²SCAN": [{"change": "¹⁸O in place of ¹⁶O at O#11", "wavenumber_cm⁻¹": 655, "shift_cm⁻¹": -17.7}], "by_method_cm⁻¹": {"r²SCAN": 673, "HSE06": 674, "PBEsol": 668, "RPBE": 651}, "methods'_range_as_%_of_their_mean": 3.4}, {"r²SCAN_wavenumber_cm⁻¹": 658, "degeneracy": 1, "lies": "13% above the host's phonon bands", "shares_of_its_kinetic_energy": {"Li#1": 0.65, "O#2": 0.14, "O#3": 0.14}, "moves_for_a_longest_of_1": {"Li#1": "1.00 -0.01 -0.03", "O#2": "-0.26 -0.07 0.15", "O#3": "-0.26 0.07 -0.15"}, "changes_of_bonds_with_those_moves": {"Li#1–O#2": 1.19, "Li#1–O#3": -1.17, "Li#1–Zn#7": -0.76, "Li#1–Zn#8": 0.73}, "direction_of_Li#1's_move": "88° from the c axis", "isotopes_in_r²SCAN": [{"change": "⁶Li in place of ⁷Li at Li#1", "wavenumber_cm⁻¹": 694, "shift_cm⁻¹": 36.1}], "by_method_cm⁻¹": {"r²SCAN": 658, "HSE06": 655, "PBEsol": 641, "RPBE": 670}, "methods'_range_as_%_of_their_mean": 4.5}, {"r²SCAN_wavenumber_cm⁻¹": 629, "degeneracy": 1, "lies": "8% above the host's phonon bands", "shares_of_its_kinetic_energy": {"O#5": 0.52, "O#11": 0.14, "Li#1": 0.13, "O#3": 0.03, "O#2": 0.02}, "moves_for_a_longest_of_1": {"Li#1": "0.03 -0.01 0.74", "O#2": "0.09 0.01 -0.19", "O#3": "-0.12 0.01 -0.20", "O#4": "0.00 0.11 -0.04", "O#5": "0.00 0.33 -0.94", "Cu#6": "0.00 -0.06 0.03", "O#11": "0.00 -0.35 0.38"}, "changes_of_bonds_with_those_moves": {"Li#1–O#2": -0.3, "Li#1–O#3": -0.38, "Li#1–O#4": 0.79, "Li#1–Cu#6": -0.66, "Li#1–Zn#7": 0.45, "Li#1–Zn#8": 0.5, "Li#1–Zn#9": 0.43}, "isotopes_in_r²SCAN": [{"change": "⁶Li in place of ⁷Li at Li#1", "wavenumber_cm⁻¹": 642, "shift_cm⁻¹": 13.4}, {"change": "¹⁸O in place of ¹⁶O at O#5", "wavenumber_cm⁻¹": 614, "shift_cm⁻¹": -15.0}], "by_method_cm⁻¹": {"r²SCAN": 629, "HSE06": 637, "PBEsol": 617}, "methods'_range_as_%_of_their_mean": 3.2}, {"r²SCAN_wavenumber_cm⁻¹": 600, "degeneracy": 1, "lies": "3% above the host's phonon bands, but so near them that the longest longitudinal optical waves, which the cell lacks, may reach it", "shares_of_its_kinetic_energy": {"Li#1": 0.27, "O#3": 0.15, "O#2": 0.14, "O#5": 0.12, "O#11": 0.07, "O#4": 0.02}, "moves_for_a_longest_of_1": {"Li#1": "0.02 0.01 1.00", "O#2": "0.30 0.11 -0.36", "O#3": "-0.32 0.11 -0.37", "O#4": "0.00 -0.18 -0.07", "O#5": "0.00 -0.20 0.39", "Zn#9": "0.00 0.05 -0.02", "O#11": "0.00 0.26 -0.22"}, "changes_of_bonds_with_those_moves": {"Li#1–O#2": -0.63, "Li#1–O#3": -0.68, "Li#1–O#4": 1.05, "Li#1–O#5": -0.35, "Li#1–Cu#6": -0.95, "Li#1–Zn#7": 0.64, "Li#1–Zn#8": 0.66, "Li#1–Zn#9": 0.63}, "direction_of_Li#1's_move": "1° from the c axis", "isotopes_in_r²SCAN": [{"change": "⁶Li in place of ⁷Li at Li#1", "wavenumber_cm⁻¹": 612, "shift_cm⁻¹": 12.4}]}, {"r²SCAN_wavenumber_cm⁻¹": 361, "degeneracy": 1, "lies": "in the gap between the host's phonon bands, from 269 to 379 cm⁻¹", "motion": "It mainly stretches O#5–Li#1.", "shares_of_its_kinetic_energy": {"O#5": 0.25, "Li#1": 0.14, "O#4": 0.12, "O#11": 0.08, "O#3": 0.06, "O#2": 0.05}, "moves_for_a_longest_of_1": {"Li#1": "0.00 -0.95 0.32", "O#2": "0.13 0.12 0.38", "O#3": "-0.15 0.13 0.40", "O#4": "0.01 -0.02 0.61", "O#5": "0.01 0.82 0.34", "Zn#7": "0.01 -0.03 -0.10", "Zn#8": "-0.01 -0.03 -0.09", "Zn#9": "0.00 0.03 -0.10", "O#11": "0.00 0.32 0.40"}, "changes_of_bonds_with_those_moves": {"Li#1–O#2": -0.52, "Li#1–O#3": -0.53, "Li#1–O#4": -0.2, "Li#1–O#5": 1.73, "Li#1–Cu#6": 0.11, "Li#1–Zn#9": 1.04}, "isotopes_in_r²SCAN": [{"change": "⁶Li in place of ⁷Li at Li#1", "wavenumber_cm⁻¹": 365, "shift_cm⁻¹": 4.1}, {"change": "¹⁸O in place of ¹⁶O at O#5", "wavenumber_cm⁻¹": 354, "shift_cm⁻¹": -6.6}]}, {"r²SCAN_wavenumber_cm⁻¹": 331, "degeneracy": 1, "lies": "in the gap between the host's phonon bands, from 269 to 379 cm⁻¹", "motion": "It's mostly a motion of other atoms, with under a tenth of its kinetic energy on Li#1.", "shares_of_its_kinetic_energy": {"O#2": 0.3, "O#3": 0.23, "Zn#8": 0.12, "Zn#7": 0.09, "Li#1": 0.05, "Zn#10": 0.03}, "moves_for_a_longest_of_1": {"Li#1": "0.58 0.09 -0.04", "O#2": "0.77 0.43 0.46", "O#3": "0.67 -0.37 -0.41", "O#5": "0.19 0.03 0.01", "Zn#7": "-0.09 0.06 0.25", "Zn#8": "-0.10 -0.05 -0.29", "Zn#10": "-0.03 0.14 -0.03"}, "changes_of_bonds_with_those_moves": {"Li#1–O#2": -0.18, "Li#1–O#3": 0.17, "Li#1–Zn#7": -0.66, "Li#1–Zn#8": 0.69, "Li#1–Zn#9": -0.11}, "isotopes_in_r²SCAN": [{"change": "⁶Li in place of ⁷Li at Li#1", "wavenumber_cm⁻¹": 332, "shift_cm⁻¹": 1.0}]}, {"r²SCAN_wavenumber_cm⁻¹": 330, "degeneracy": 1, "lies": "in the gap between the host's phonon bands, from 269 to 379 cm⁻¹", "motion": "It mainly stretches Zn#9–Li#1.", "shares_of_its_kinetic_energy": {"Li#1": 0.28, "O#3": 0.18, "O#2": 0.11, "Zn#10": 0.07, "Zn#7": 0.06, "Zn#8": 0.04, "Zn#9": 0.04, "O#4": 0.02, "O#5": 0.02}, "moves_for_a_longest_of_1": {"Li#1": "0.04 -0.93 0.35", "O#2": "-0.31 -0.22 -0.15", "O#3": "0.40 -0.28 -0.20", "O#4": "0.00 -0.04 0.18", "O#5": "0.01 -0.18 0.02", "Zn#7": "-0.04 0.00 0.15", "Zn#8": "0.03 -0.01 0.12", "Zn#9": "0.00 0.10 -0.07", "Zn#10": "-0.04 0.15 -0.06"}, "changes_of_bonds_with_those_moves": {"Li#1–O#4": 0.25, "Li#1–O#5": 0.66, "Li#1–Zn#7": -0.22, "Li#1–Zn#8": -0.14, "Li#1–Zn#9": 1.09}, "direction_of_Li#1's_move": "69° from the c axis", "isotopes_in_r²SCAN": [{"change": "⁶Li in place of ⁷Li at Li#1", "wavenumber_cm⁻¹": 336, "shift_cm⁻¹": 6.0}]}], "light_atoms_in_r²SCAN": [{"atom": "Li#1", "neighbours_Å": {"O#2": 1.853, "O#3": 1.855, "O#4": 1.962, "O#5": 2.126, "Cu#6": 2.194, "Zn#7": 2.429, "Zn#8": 2.433, "Zn#9": 2.6}, "principal_axes": [{"axis": "-1.00 0.01 0.04", "force_constant_eV/Å²": 8.88, "own_wavenumber_cm⁻¹": 587, "quartiles_cm⁻¹": [510, 660, 660]}, {"axis": "0.04 0.22 0.97", "force_constant_eV/Å²": 7.96, "own_wavenumber_cm⁻¹": 556, "quartiles_cm⁻¹": [540, 560, 600]}, {"axis": "0.00 -0.98 0.22", "force_constant_eV/Å²": 3.64, "own_wavenumber_cm⁻¹": 376, "quartiles_cm⁻¹": [330, 360, 420]}]}], "bonds_by_method_Å": {"mean from Li#1 to O#2 and O#3": {"r²SCAN": 1.854, "HSE06": 1.85, "PBEsol": 1.855, "RPBE": 1.843}}, "host_crystal": {"primitive_cell_Å": ["3.2354 0.0000 0.0000", "-1.6177 2.8020 0.0000", "0.0000 0.0000 5.2115"], "supercell_matrices": {"72 sites": [[-1, -3, -1], [1, 3, -1], [3, 0, -1]]}}, "run_times": ["r²SCAN relaxation, force constants and local modes, in VASP, in the small cell (73 atoms): 10,144 s on 16 vCPUs (AMD EPYC).", "HSE06 relaxation and displacements, in VASP, in the small cell (73 atoms): 3,718 s on 32 vCPUs (Intel Xeon).", "PBEsol relaxation and displacements, in VASP, in the small cell (73 atoms): 603 s on 16 vCPUs (AMD EPYC).", "RPBE relaxation and displacements, in VASP, in the small cell (73 atoms): 985 s on 16 vCPUs (AMD EPYC).", "r²SCAN single point at another spin, in VASP, in the small cell (73 atoms): 354 s on 16 vCPUs (AMD EPYC)."]}